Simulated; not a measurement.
{"formula": "Ho2SiAt2", "space_group": "R-3m", "property": "band gap", "method": {"name": "HSE06, without phonons or spin–orbit coupling", "program": "our DFT code", "known_error": "We have no test on a narrow gap among heavy atoms with 4f electrons in the core, and in our tests on 56 compounds of Tl, Pb or Bi, HSE06 without spin–orbit coupling missed the measured gap by 0.5 eV on average, and was usually too wide."}, "notes": ["Real 4f levels can lie within the gap, and absorb light below it.", "The gap with spin–orbit coupling isn't calculated, since our PAW files with 4f electrons in the core are only scalar-relativistic.", "Coordinates of k are in the reciprocal axes of the conventional cell.", "The remaining notes are on the crystal's structure and ground state.", "Nearly all the compounds of At from which the hull is built are copies of like elements' compounds, so a missing competing phase is likelier than usual.", "Ho is calculated as trivalent, with its 4f electrons held in the core, so their moment and levels are left out. Its PAW file is pslibrary's, regenerated with an added f projector that was set by agreement with VASP.", "Spin–orbit coupling, left out unless a result names it, is strong in At. In our r²SCAN tests it raised four astatides' formation energies by 0.2 eV per At atom, lowered KAtF₄'s by as much, and narrowed the astatides' gaps by up to 0.9 eV."], "caution": "Some of these results are doubtful; see the notes after them.", "values": {"band_gap_eV": 0.37, "gap_type": "indirect", "valence_top_at": "Γ", "conduction_bottom_at": "zone-boundary point k = (0.5, 0, 0.5)", "least_direct_gap_eV": 0.87, "least_direct_gap_at": "zone-boundary point k = (0.5, 0, 0.5)", "band_gap_with_spin_orbit_eV": null}, "structure": {"cell": {"a": 4.211, "c": 32.233}, "sites": [["Ho", "6c", 0, 0, 0.3804], ["Si", "3a", 0, 0, 0], ["At", "6c", 0, 0, 0.2211]], "relaxed_in": "r²SCAN+rVV10", "starting_structure": "a guess, made by putting other elements into another crystal's structure, with its cell estimated from like compounds, by learned potentials and a fit to DFT's volumes"}, "ground_state": {"method": "r²SCAN+rVV10", "program": "our DFT code", "energy_above_hull_meV_per_atom": 0, "band_gap_eV": 0.17, "magnetic_order_without_4f_moments": "none"}, "notes_on_the_results": {"notes": ["Spin–orbit coupling, which is left out, may narrow this gap, or close or invert one so narrow.", "The remaining notes are on the crystal's structure and ground state.", "A further run in VASP shows that spin–orbit coupling may open, close or invert a gap in the ground state."]}, "run_times": {"this_property": ["Our DFT code, HSE06 single point with band energies, 2 runs (5 atoms, 100 k-points): 45 s (bands at 2 k-points) and 1.8 min (bands at 6 k-points) on 16 vCPUs (Intel Xeon)."]}}